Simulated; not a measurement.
{"series": "Local modes of v_Se–H_i in bulk 2H-WSe₂, by charge", "what_changes": "the charge", "about": "These values are gathered from the members' own records, and the series may have further members that aren't given here. A pair of members is compared in the methods that have both. The methods disagree on it if two put it in opposite orders, each by more than any stated margin, and it's otherwise too close to tell if one is within that margin. Signs are counted likewise. A percentage is null where the mean size is within the margin. Agreement between methods doesn't show that they're right.", "quantities": [{"quantity": "the harmonic wavenumber of the highest local vibrational mode of the defect's light atoms and their neighbours, in cm⁻¹", "methods_and_checks": ["Plane-wave PAW DFT in VASP, by finite displacements, in cells of 64 to 224 sites. Each method relaxes the defect itself, on one fixed lattice. A mode counts as local only outside the host's phonon bands, so a defect with none may still vibrate faster than one whose mode lies in a gap between them. Another method's value is for the mode that is highest in r²SCAN, though it may not be that method's own highest. It's r²SCAN's value times their ratio, which may be from a smaller cell or fewer k-points. A small v is a vacancy. For modes of H, r²SCAN passed a check against 43 measured lines, mostly stretches, in Si, Ge, III–V and II–VI compounds and oxides. Taking the anharmonic fundamental where one is given, it was 3.3% off on average and 12% at worst, and its changes between defects in one host were 15% off, with the right sign in all 61 that were over 3%. Ten of those stretches have only a harmonic value, which was 5% too high on average. With the same anharmonic shifts, HSE06 was about 4% off (mostly too high), PBEsol 6% (mostly too low) and RPBE 3%."], "members": [{"member": "0", "note": "In r²SCAN it lies 283% above the host's phonon bands. The light atom with the largest share is H (100%), which is nearest to W at 1.91 Å and W at 1.91 Å.", "r²SCAN": 1199.0, "HSE06": 1215.0, "RPBE": 1178.0}, {"member": "+1", "note": "In r²SCAN it lies 233% above the host's phonon bands. The light atom with the largest share is H (100%), which is nearest to W at 2.04 Å and W at 2.04 Å.", "r²SCAN": 1044.0, "HSE06": 1048.0, "PBEsol": 1004.0, "RPBE": 1018.0}], "agreement": {"margin": 10.0, "all methods": {"on_each_member's_sign": {"agree": 2, "disagree": 0}, "on_each_pair's_order": {"agree": 1, "disagree": 0}}, "HSE06 against r²SCAN": {"on_each_member's_sign": {"agree": 2, "disagree": 0}, "on_each_pair's_order": {"agree": 1, "disagree": 0}, "mean_difference": 10.0, "mean_absolute_difference_as_percent_of_the_mean_size": 0.9, "mean_absolute_difference_in_changes_between_members_as_percent_of_their_mean_size": 7.7}, "RPBE against r²SCAN": {"on_each_member's_sign": {"agree": 2, "disagree": 0}, "on_each_pair's_order": {"agree": 1, "disagree": 0}, "mean_difference": -23.5, "mean_absolute_difference_as_percent_of_the_mean_size": 2.1, "mean_absolute_difference_in_changes_between_members_as_percent_of_their_mean_size": 3.2}}}]}